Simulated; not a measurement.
{"formula": "La4Zn5Ge6", "space_group": "Cmc2_1", "property": "Bader charges", "method": {"name": "r²SCAN, with Bader's analysis of the density", "program": "our DFT code", "known_error": "In our tests on over 100 crystals, our DFT code's and VASP's mean charges of an element differed by 0.01 e in the median, and by about 0.3 e at most, in perchlorates, where our DFT code's match a calculation with all the electrons."}, "notes": ["Sites are numbered by element in the order of the structure's list, and are given only where an element's atoms differ by 0.05 e or more.", "A Bader charge is not an oxidation state: in a salt it's usually smaller, and in an alloy it also counts how the atoms share the space.", "Our own script averages the atoms' charges, and gives any maximum of the density on a bond between two like atoms of a non-metal or metalloid to those atoms.", "Electrons between the atoms, as in an electride, count as an atom's unless the density has a maximum there."], "structure": {"cell": {"a": 4.369, "b": 19.172, "c": 15.992}, "sites": [["La", "4a", 0, 0.0191, 0], ["La", "4a", 0, 0.0312, 0.2591], ["La", "4a", 0, 0.1714, 0.8021], ["La", "4a", 0, 0.1779, 0.4474], ["Zn", "4a", 0, 0.1514, 0.1267], ["Zn", "4a", 0, 0.296, 0.1262], ["Zn", "4a", 0, 0.3465, 0.7695], ["Zn", "4a", 0, 0.3519, 0.4812], ["Zn", "4a", 0, 0.4319, 0.1772], ["Ge", "4a", 0, 0.115, 0.6201], ["Ge", "4a", 0, 0.2164, 0.9915], ["Ge", "4a", 0, 0.2211, 0.2604], ["Ge", "4a", 0, 0.4292, 0.6284], ["Ge", "4a", 0, 0.4329, 0.8977], ["Ge", "4a", 0, 0.4404, 0.3539]], "relaxed_in": "r²SCAN", "starting_structure": "a guess, made by putting other elements into another crystal's structure, and relaxing or resizing it with learned potentials"}, "values": {"mean_charges_e": {"La": 1.48, "Zn": 0.12, "Ge": -1.09}, "charges_of_unlike_sites_e": {"La1": 1.49, "La2": 1.42, "La3": 1.52, "La4": 1.51, "Zn1": 0.17, "Zn2": 0.22, "Zn3": 0.06, "Zn4": 0.09, "Zn5": 0.07, "Ge1": -1.11, "Ge2": -1.05, "Ge3": -1.06, "Ge4": -1.03, "Ge5": -1.16, "Ge6": -1.14}, "mean_basin_volumes_Å3": {"La": 22.7, "Zn": 17.1, "Ge": 26.4}}, "ground_state": {"method": "r²SCAN", "program": "our DFT code", "energy_above_hull_meV_per_atom": 9, "magnetic_order": "none"}, "run_times": {"this_property": ["Our DFT code, r²SCAN single point with Bader charges (30 atoms, 160 k-points): 81 s on 16 vCPUs (AMD EPYC)."]}}